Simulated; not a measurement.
{"formula": "Na4InSbO6", "space_group": "C2", "property": "band gap", "method": {"name": "HSE06, without phonons or spin–orbit coupling, but for the values that name the coupling", "program": "dft", "known_error": "In our tests on crystals other than halides to which it gave 4 to 6 eV, HSE06 missed 14 measured band gaps by 0.4 eV on average, nearly always too narrow, and 28 edges of absorption by as much, either way."}, "notes": ["HSE06's band edges were sought on its k-mesh, at points where the ground state's bands lie at or near their edges, and where its own levels pointed to a narrower gap. So a place that symmetry doesn't fix is usually taken from those bands, and is only rough.", "The change that spin–orbit coupling makes to the gap is from HSE06 made self-consistent with it.", "Coordinates of k are in the reciprocal axes of the conventional cell."], "structure": {"cell": {"a": 5.573, "b": 9.623, "c": 5.735, "beta": 109.36}, "sites": [["Na", "2a", 0, 0, 0], ["Na", "2a", 0, 0.318, 0], ["Na", "2a", 0, 0.6585, 0], ["Na", "2b", 0, 0.1592, 0.5], ["In", "2b", 0, 0.8264, 0.5], ["Sb", "2b", 0, 0.4918, 0.5], ["O", "4c", 0.205, 0.6475, 0.7132], ["O", "4c", 0.2263, 0.4816, 0.2902], ["O", "4c", 0.2379, 0.3484, 0.714]], "relaxed_in": "r²SCAN", "starting_structure": "a guess, made by putting other elements into another crystal's structure, and relaxing or resizing it with learned potentials"}, "values": {"band_gap_eV": 4.11, "gap_type": "indirect", "valence_top_at": "near k = (0.33, 0.97, −0.38)", "conduction_bottom_at": "Γ", "least_direct_gap_eV": 4.19, "least_direct_gap_at": "Γ", "band_gap_with_spin_orbit_eV": 4.1, "least_direct_gap_with_spin_orbit_eV": 4.19}, "ground_state": {"method": "r²SCAN", "program": "dft", "energy_above_hull_meV_per_atom": 0, "band_gap_eV": 3.12, "band_gap_with_spin_orbit_eV": 3.12, "magnetic_order": "none"}, "run_times": {"this_property": ["HSE06 single point with band energies, 2 runs (12 atoms): 14 s (3×3×3 k-mesh, bands at 1 k-point) and 28 s (36 k-points, bands at 7 k-points) on 16 vCPUs (Intel Xeon).", "HSE06+SOC single point with band energies (12 atoms, 3×3×3 k-mesh, bands at 1 k-point): 94 s on 16 vCPUs (Intel Xeon).", "Together these used 36 vCPU-minutes."]}}